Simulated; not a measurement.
{"material": "R-3m LiPb(11-20) on I-42m Cu₂CdGeTe₄(110)", "family": "metals on semiconductors and insulators", "design": {"substrate": "Cu2CdGeTe4", "film": "LiPb", "fit": 1}, "method": "One abrupt interface between two stoichiometric slabs in vacuum, at 0 K, with the film strained to the substrate. Indices are on the axes of each space group's standard setting. Each crystal was relaxed beforehand in r²SCAN+rVV10 in VASP. The learned potential PET-MAD ranked its faces and endings, and with D3 chose the arrangement, and but for magnetic metals and some other magnets set the film's thinning and inner displacements and each slab's far face, which DFT holds as they are. r²SCAN+rVV10 in our DFT code (PAW, 480 eV, dipole correction) relaxed up to 6 Å on each side of the interface, and the same atoms of each slab alone, for up to three pairs of endings. The values are those of the pair with the highest work of separation less the cost of its two cuts, which is the potential's less what the bare slabs gain in DFT. Band edges are those of the unstrained bulk crystals in HSE06, plus any spin–orbit shift from r²SCAN in VASP, lined up by the atoms' potentials in each slab's middle, and followed to the interface along any field there.", "check_against_measurements": {"summary": "The barriers were compared with published measurements on 249 pairs, whatever face was measured and with a pair's two barriers related by its measured gap, and were 0.45 eV off for electrons and 0.53 for holes (root mean square), with the largest misses on wide gaps. Their differences between two substrates under one metal beat predicting none, though for electrons only narrowly without the gaps of over 5 eV, but those between two metals on one substrate didn't: they were 0.44 eV off against 0.38, though 70% of those measured at 0.2 eV or more had the right sign. The works were compared with those of 62 pairs, mostly from liquid drops on ceramics or glass and then raised by 28% (the median by which the solid metals' calculated surface energies exceed their liquids' measured surface tensions), and were 0.76 J/m² too high on average, most of all on nitrides, SiC and diamond, and their differences were worse than predicting none (1.04 against 0.54 J/m²). The dipole is unchecked. Where two metals' barriers were calculated to differ by 0.65 eV or more, the measured difference was typically a third of that, so a ranking of metals is the calculation's, and may not hold in real contacts. The 25 electron barriers that were calculated at 0.6 eV or less, with 1.5 eV or more for holes, were 0.5 eV too low on average. About a fifth of the library was added after this comparison: most of its magnets, ordered alloys and semimetals, every crystal of over 24 atoms, and those with Pr, Nd or a noble gas. Eleven electron barriers with those metals, seven of them Cr's, were then 0.77 eV off, or 0.43 without Cr on BN, which was 2.2 eV too low. Three more were stopped unfinished.", "properties": {"electron barrier": {"bar": "missed, with an error in a change of substrate of 0.63 eV, against a bar of 0.40 and 1.31 for predicting no change", "least_change_taken_as_resolved": "0.65 eV"}, "hole barrier": {"bar": "missed, with an error in a change of substrate of 0.80 eV, against a bar of 0.40 and 1.71 for predicting no change", "least_change_taken_as_resolved": "0.8 eV"}}, "failed": {"a barrier's change between two metals on one substrate": "an error of 0.44 eV, against a bar of 0.40 and 0.38 for predicting no change", "work of separation": "an error in a change of 1.04 J/m², against a bar of 0.45 and 0.54 for predicting no change"}}, "known_limit": "Against measurements of liquid metals on crystals with a gap, this method's works of separation did worse than predicting no change. They are those of ideal, clean faces, and can be many times the measured ones, above all on diamond, SiC and nitrides. Our DFT code often warns that a k-mesh, which is shifted off Γ, lacks the crystal's symmetry. For 107 bulk crystals with that warning, the HSE06 gaps were within 0.1 eV of VASP's. Its effect on the slabs is untested.", "warnings": ["Spin–orbit coupling may close or invert Cu₂CdGeTe₄'s gap, which these edges don't allow for, so they may be out by a few tenths of an eV.", "Nothing tests how far the two crystals would react in time, or whether this interface could be grown. Other faces, endings or oxygen contents can give very different values."], "caution": "Some of these results are doubtful; see the notes after them.", "substrate": {"formula": "Cu2CdGeTe4", "space_group": "I-42m", "lattice_lengths_A": [6.153, 6.153, 11.938], "face": "(110)", "cells_in_the_ending": 1, "outer_planes_before_relaxing": "CuTe, CdGeTe₂ at 2.2 Å (the cut goes through a plane of Cu₂Te₂, and leaves it partly filled, with CuTe)", "on_the_relaxed_bare_face": "each element's outermost atom lies at a depth of 0.0 Å for Te, 0.8 Å for Cu, 2.2 Å for Ge and 2.8 Å for Cd", "hse06_gap_eV": 0.53, "r2scan_rvv10_gap_without_spin_orbit_coupling_eV": 0.16, "spin_orbit_coupling_included": true, "bare_ionisation_energy_eV": 5.17, "bare_electron_affinity_eV": 4.65}, "film": {"formula": "LiPb", "space_group": "R-3m", "lattice_lengths_A": [4.973, 4.973, 6.115], "face": "(11-20)", "cells_in_the_ending": 1, "outer_planes_before_relaxing": "LiPb, LiPb at 2.5 Å", "on_the_relaxed_bare_face": "each element's outermost atom lies at a depth of 0.0 Å for Li and 0.1 Å for Pb", "note": "The lattice lengths are the unstrained crystal's, and the bare levels the strained film's.", "bare_work_function_eV": 3.81}, "fit": "6 cells of LiPb(11-20) on 2 of Cu₂CdGeTe₄(110), with [1-10-4] along [1-10], in 103.9 Å² and 156 atoms; the film is strained by +0.7% and −2.1% in the plane and +0.9% along its normal", "values": {"electron_barrier_eV": 0.06, "hole_barrier_eV": 0.46, "work_of_separation_J_per_m2": 0.71, "shortest_distance_across_A": 2.55, "interface_dipole_eV": -0.9}, "standard_errors": {"electron_barrier_eV": 0.2, "hole_barrier_eV": 0.2, "interface_dipole_eV": 0.2}, "definitions": {"electron_barrier_eV": "The substrate's conduction edge less the Fermi level.", "hole_barrier_eV": "The Fermi level less the substrate's valence edge.", "work_of_separation_J_per_m2": "The energy to part the interface into two relaxed slabs, with the film still strained.", "shortest_distance_across_A": "The shortest distance between an atom of the substrate and one of the film.", "interface_dipole_eV": "How far joining raises the film's levels against the substrate's, from where a common vacuum level puts them.", "standard_errors": "Rough allowances for tied endings, a field in a slab, charge in r²SCAN's bands or a semimetal's gap on the k-mesh. They aren't statistical, and leave out the method's own error."}, "search": ["the learned potential PET-MAD, with D3's dispersion, relaxed 32 placings, and has a work of separation of 0.81 J/m² for this one", "Cu₂CdGeTe₄ ends, before relaxing and in one cell of its face, in CuTe, CdGeTe₂ at 2.2 Å (the cut goes through a plane of Cu₂Te₂, and leaves it partly filled, with CuTe)", "LiPb ends, before relaxing and in one cell of its face, in LiPb, LiPb at 2.5 Å"], "other_endings": [], "bonding": "shortest distance across 2.55 Å (Li–Cu, the film's atom first); contacts within 1.17 times their covalent radii and 0.7 Å of both atoms' shortest: Li–Cu 3.9 per nm² at 2.55–2.83 Å, Pb–Cu 2.9 per nm² at 2.62–2.87 Å, Li–Te 5.8 per nm² at 2.71–3.04 Å, Pb–Cd 1.0 per nm² at 3.14 Å, Pb–Te 1.9 per nm² at 3.22–3.25 Å", "structure": {"cell_A": [[5.125, 7.032, 0.0], [-9.647, 7.032, 0.0], [0.0, 0.0, 51.2]], "symbols": "Cu Te Cd Ge Te Te Te Cu Cu Te Cd Ge Te Te Te Cu Cu Te Cd Ge Te Te Te Cu Cu Te Cd Ge Te Te Te Cu Cu Te Cd Ge Te Te Te Cu Cu Te Cd Ge Te Te Te Cu Cu Te Cd Ge Te Te Te Cu Cu Te Cd Ge Te Te Te Cu Cu Te Cd Ge Te Te Te Cu Cu Te Cd Ge Te Te Te Cu Cu Te Cd Ge Te Te Te Cu Cu Te Cd Ge Te Te Te Cu Li Pb Li Pb Li Pb Li Pb Li Pb Li Pb Li Pb Li Pb Li Pb Li Pb Li Pb Li Pb Li Pb Li Pb Li Pb Li Pb Li Pb Li Pb Li Pb Li Pb Li Pb Li Pb Li Pb Li Pb Li Pb Li Pb Li Pb Li Pb Li Pb Li Pb", "substrate_atoms": 96, "positions_from_the_learned_potential_A": [[2.07, 7.64, 7.46], [-3.09, 8.11, 6.66], [-6.55, 10.47, 9.5], [-2.29, 7.03, 8.82], [-7.11, 7.77, 9.08], [-4.15, 11.47, 8.62], [-3.51, 8.02, 10.96], [-1.27, 3.59, 10.96], [1.56, 7.01, 11.18], [1.21, 4.49, 11.24], [-2.26, 7.03, 13.28], [-7.08, 10.55, 13.28], [-4.55, 11.24, 13.28], [-6.96, 7.92, 13.28], [1.23, 4.48, 15.33], [1.43, 7.03, 15.45], [-1.13, 3.52, 15.45], [-3.59, 8.0, 15.58], [-7.08, 10.55, 17.63], [-2.26, 7.03, 17.63], [-7.11, 7.72, 17.63], [-4.4, 11.44, 17.63], [-3.59, 8.0, 19.68], [-1.13, 3.52, 19.8], [1.43, 7.03, 19.8], [1.23, 4.48, 19.93], [-2.26, 7.03, 21.98], [-7.08, 10.55, 21.98], [-4.55, 11.24, 21.98], [-6.96, 7.92, 21.98], [1.23, 4.48, 24.03], [1.43, 7.03, 24.15], [-1.13, 3.52, 24.15], [-3.59, 8.0, 24.28], [-7.08, 10.55, 26.33], [-2.26, 7.03, 26.33], [-7.11, 7.72, 26.33], [-4.4, 11.44, 26.33], [-3.55, 8.0, 28.44], [-1.12, 3.55, 28.53], [1.36, 7.08, 28.56], [1.24, 4.53, 28.55], [-4.27, 13.56, 30.07], [2.47, 3.5, 30.61], [-4.51, 10.91, 30.82], [-7.05, 7.87, 30.8], [1.43, 4.93, 32.6], [-2.91, 9.66, 32.63], [-5.31, 7.64, 7.46], [-0.83, 1.07, 6.66], [-4.29, 3.44, 9.5], [5.1, 7.03, 8.82], [0.28, 7.77, 9.08], [-1.89, 4.44, 8.62], [-1.25, 0.99, 10.96], [-3.53, 10.62, 10.96], [-5.83, 7.01, 11.18], [-1.05, 11.52, 11.24], [-9.65, 7.03, 13.28], [-4.82, 3.52, 13.28], [-2.29, 4.21, 13.28], [0.42, 7.92, 13.28], [-1.03, 11.52, 15.33], [-5.95, 7.03, 15.45], [-3.39, 10.55, 15.45], [-1.33, 0.97, 15.58], [-4.82, 3.52, 17.63], [-4.52, 14.06, 17.63], [0.28, 7.72, 17.63], [-2.14, 4.41, 17.63], [-1.33, 0.97, 19.68], [-3.39, 10.55, 19.8], [-5.95, 7.03, 19.8], [-1.03, 11.52, 19.93], [-4.52, 14.06, 21.98], [-4.82, 3.52, 21.98], [-2.29, 4.21, 21.98], [0.42, 7.92, 21.98], [-1.03, 11.52, 24.03], [-5.95, 7.03, 24.15], [-3.39, 10.55, 24.15], [3.8, 8.0, 24.28], [0.3, 10.55, 26.33], [-4.52, 14.06, 26.33], [0.28, 7.72, 26.33], [-2.14, 4.41, 26.33], [3.77, 8.02, 28.4], [-3.38, 10.56, 28.5], [-5.96, 7.07, 28.54], [-6.14, 4.51, 28.56], [-2.28, 7.54, 31.02], [-4.7, 3.45, 30.48], [-2.28, 4.52, 30.63], [0.6, 7.92, 30.85], [-0.98, 11.4, 32.47], [-0.9, 3.82, 32.6], [-0.04, 5.1, 44.54], [0.86, 8.03, 44.54], [-0.8, 7.45, 42.0], [1.61, 5.69, 42.09], [-0.05, 5.1, 39.55], [0.86, 8.03, 39.55], [-1.0, 7.44, 36.93], [1.48, 5.76, 37.06], [-0.46, 5.38, 34.67], [0.98, 8.15, 34.56], [-4.87, 8.61, 44.54], [-3.96, 11.54, 44.54], [-5.62, 10.96, 42.0], [-3.21, 9.2, 42.09], [-4.87, 8.62, 39.55], [-3.97, 11.55, 39.55], [-5.74, 11.08, 37.15], [-3.34, 9.26, 36.97], [-5.18, 8.53, 32.68], [-4.12, 11.28, 34.61], [3.27, 6.27, 44.54], [-0.95, 2.17, 44.54], [2.52, 8.62, 42.0], [4.93, 6.86, 42.09], [3.27, 6.27, 39.55], [-0.95, 2.17, 39.55], [2.65, 8.5, 37.14], [-4.59, 13.85, 36.91], [3.15, 6.07, 34.56], [-1.18, 2.08, 34.53], [-1.55, 9.79, 44.54], [-5.77, 5.68, 44.54], [-2.31, 12.13, 42.0], [0.1, 10.37, 42.09], [-1.56, 9.79, 39.55], [-5.78, 5.69, 39.55], [-2.15, 12.1, 36.96], [0.21, 10.27, 37.1], [-1.38, 9.9, 34.72], [-5.78, 6.53, 34.7], [-8.18, 7.44, 44.54], [2.37, 3.34, 44.54], [0.71, 2.76, 42.0], [-6.53, 8.03, 42.09], [-8.19, 7.45, 39.55], [2.36, 3.34, 39.55], [0.7, 2.74, 36.97], [-6.55, 8.03, 37.33], [-8.29, 7.52, 33.44], [-6.99, 9.91, 34.71], [-3.36, 3.93, 44.54], [-2.45, 6.85, 44.54], [-4.12, 6.27, 42.0], [-1.71, 4.51, 42.09], [-3.36, 3.93, 39.55], [-2.46, 6.86, 39.55], [-4.03, 6.21, 37.04], [-1.73, 4.36, 37.07], [-3.44, 4.18, 33.58], [-2.79, 7.32, 34.12]], "relaxed_positions_A": [[2.07, 7.64, 7.46], [-3.09, 8.11, 6.66], [-6.55, 10.47, 9.5], [-2.29, 7.03, 8.82], [-7.11, 7.77, 9.08], [-4.15, 11.47, 8.62], [-3.51, 8.02, 10.96], [-1.27, 3.59, 10.96], [1.56, 7.01, 11.18], [1.21, 4.49, 11.24], [-2.26, 7.03, 13.28], [-7.08, 10.55, 13.28], [-4.55, 11.24, 13.28], [-6.96, 7.92, 13.28], [1.23, 4.48, 15.33], [1.43, 7.03, 15.45], [-1.13, 3.52, 15.45], [-3.59, 8.0, 15.58], [-7.08, 10.55, 17.63], [-2.26, 7.03, 17.63], [-7.11, 7.72, 17.63], [-4.4, 11.44, 17.63], [-3.59, 8.0, 19.68], [-1.13, 3.52, 19.8], [1.43, 7.03, 19.8], [1.23, 4.48, 19.93], [-2.26, 7.03, 21.98], [-7.08, 10.55, 21.98], [-4.55, 11.24, 21.98], [-6.96, 7.92, 21.98], [1.23, 4.48, 24.03], [1.43, 7.03, 24.15], [-1.13, 3.52, 24.15], [-3.59, 8.0, 24.28], [-7.08, 10.55, 26.33], [-2.26, 7.03, 26.33], [-7.11, 7.72, 26.33], [-4.4, 11.44, 26.33], [-3.55, 7.98, 28.44], [-1.12, 3.55, 28.54], [1.37, 7.06, 28.53], [1.23, 4.52, 28.54], [-4.38, 13.64, 30.24], [2.45, 3.51, 30.63], [-4.53, 10.92, 30.78], [-7.05, 7.85, 30.77], [1.41, 5.03, 32.61], [-2.93, 9.63, 32.64], [-5.31, 7.64, 7.46], [-0.83, 1.07, 6.66], [-4.29, 3.44, 9.5], [5.1, 7.03, 8.82], [0.28, 7.77, 9.08], [-1.89, 4.44, 8.62], [-1.25, 0.99, 10.96], [-3.53, 10.62, 10.96], [-5.83, 7.01, 11.18], [-1.05, 11.52, 11.24], [-9.65, 7.03, 13.28], [-4.82, 3.52, 13.28], [-2.29, 4.21, 13.28], [0.42, 7.92, 13.28], [-1.03, 11.52, 15.33], [-5.95, 7.03, 15.45], [-3.39, 10.55, 15.45], [-1.33, 0.97, 15.58], [-4.82, 3.52, 17.63], [-4.52, 14.06, 17.63], [0.28, 7.72, 17.63], [-2.14, 4.41, 17.63], [-1.33, 0.97, 19.68], [-3.39, 10.55, 19.8], [-5.95, 7.03, 19.8], [-1.03, 11.52, 19.93], [-4.52, 14.06, 21.98], [-4.82, 3.52, 21.98], [-2.29, 4.21, 21.98], [0.42, 7.92, 21.98], [-1.03, 11.52, 24.03], [-5.95, 7.03, 24.15], [-3.39, 10.55, 24.15], [3.8, 8.0, 24.28], [0.3, 10.55, 26.33], [-4.52, 14.06, 26.33], [0.28, 7.72, 26.33], [-2.14, 4.41, 26.33], [3.76, 8.02, 28.4], [-3.39, 10.53, 28.49], [-5.95, 7.05, 28.52], [-6.16, 4.5, 28.54], [-2.27, 7.55, 31.05], [-4.7, 3.45, 30.48], [-2.27, 4.52, 30.64], [0.61, 7.92, 30.79], [-1.05, 11.4, 32.44], [-0.86, 3.81, 32.59], [-0.06, 5.13, 44.63], [0.85, 8.05, 44.63], [-0.81, 7.47, 42.09], [1.6, 5.72, 42.18], [-0.06, 5.13, 39.64], [0.84, 8.06, 39.64], [-1.01, 7.41, 37.01], [1.45, 5.74, 37.05], [-0.46, 5.38, 34.66], [0.98, 8.1, 34.68], [-4.88, 8.64, 44.63], [-3.97, 11.57, 44.63], [-5.64, 10.99, 42.09], [-3.23, 9.23, 42.18], [-4.89, 8.65, 39.64], [-3.98, 11.58, 39.64], [-5.68, 11.11, 37.2], [-3.36, 9.2, 36.81], [-5.2, 8.47, 32.7], [-4.09, 11.4, 34.58], [3.26, 6.3, 44.63], [-0.96, 2.19, 44.63], [2.5, 8.65, 42.09], [4.91, 6.89, 42.18], [3.25, 6.3, 39.64], [-0.97, 2.2, 39.64], [2.69, 8.49, 37.19], [-4.53, 13.86, 36.94], [3.21, 6.13, 34.51], [-1.11, 2.12, 34.58], [-1.56, 9.81, 44.63], [-5.78, 5.71, 44.63], [-2.32, 12.16, 42.09], [0.09, 10.4, 42.18], [-1.57, 9.82, 39.64], [-5.79, 5.72, 39.64], [-2.17, 12.03, 37.04], [0.19, 10.24, 37.12], [-1.34, 9.93, 34.7], [-5.77, 6.52, 34.79], [-8.2, 7.47, 44.63], [2.36, 3.37, 44.63], [0.69, 2.79, 42.09], [-6.54, 8.06, 42.18], [-8.2, 7.47, 39.64], [2.35, 3.37, 39.64], [0.68, 2.76, 37.07], [-6.6, 8.02, 37.4], [-8.3, 7.47, 33.51], [-6.98, 9.98, 34.77], [-3.37, 3.95, 44.63], [-2.47, 6.88, 44.63], [-4.13, 6.3, 42.09], [-1.72, 4.54, 42.18], [-3.38, 3.96, 39.64], [-2.47, 6.89, 39.64], [-4.05, 6.19, 37.14], [-1.74, 4.37, 37.03], [-3.46, 4.18, 33.65], [-2.74, 7.3, 34.15]], "largest_force_eV_per_A": 0.035}, "notes_on_the_results": {"warnings": ["Cu₂CdGeTe₄'s bare levels, and so the dipole, are those of its partly filled plane, and may be far from a real surface's. So may the line-up, where the crystals hardly bond.", "The Fermi level has reached r²SCAN's own conduction band, whose carriers hold it back, so the barriers are less sure. The edges are read just behind the relaxed atoms.", "The joined cell has rearranged, moving an atom of Li in LiPb by 2.0 Å, and another search could end elsewhere."]}, "run_times": ["structure search with the learned potential PET-MAD and D3 (156 atoms): 318 s on 16 vCPUs (AMD EPYC).", "r²SCAN+rVV10 potentials and edges of a bulk crystal in our DFT code (8 atoms): 7 s on 16 vCPUs (AMD EPYC).", "HSE06 band edges of a bulk crystal in our DFT code (8 atoms): 37 s on 16 vCPUs (AMD EPYC).", "r²SCAN+rVV10 relaxation of a slab in our DFT code, 3 runs (60 to 156 atoms): 42 to 1,732 s each on 16 vCPUs (Intel Xeon).", "r²SCAN+rVV10 single point of a slab in our DFT code (156 atoms): 677 s on 60 vCPUs (Intel Xeon).", "r²SCAN+rVV10 single point of a slab in our DFT code, 2 runs (60 to 96 atoms): 81 to 379 s each on 16 vCPUs (Intel Xeon)."]}